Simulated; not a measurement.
{"material": "I-42m Cu₂WS₄(001) on I4mm BaSrTi₂O₆(110) [perovskite (100)]", "family": "junctions of semiconductors and insulators", "design": {"substrate": "BaSrTi2O6", "film": "Cu2WS4", "fit": 1}, "method": "One abrupt interface between two stoichiometric slabs in vacuum, at 0 K, with the film strained to the substrate. Indices are on the axes of each space group's standard setting. Each crystal was relaxed beforehand in r²SCAN+rVV10 in VASP. The learned potential PET-MAD ranked its faces and endings, and with D3 chose the arrangement, and but for magnetic metals and some other magnets set the film's thinning and inner displacements and each slab's far face, which DFT holds as they are. r²SCAN+rVV10 in our DFT code (PAW, 480 eV, dipole correction) relaxed up to 6 Å on each side of the interface, and the same atoms of each slab alone, for up to three pairs of endings. The values are those of the pair with the highest work of separation less the cost of its two cuts, which is the potential's less what the bare slabs gain in DFT. Band edges are those of the unstrained bulk crystals in HSE06, plus any spin–orbit shift from r²SCAN in VASP, lined up by the atoms' potentials in each slab's middle, and followed to the interface along any field there.", "check_against_measurements": {"summary": "The valence offsets were compared with published measurements on 103 pairs, whatever face was measured, and the conduction offsets on 40, many of them derived from measured gaps. They were 0.91 and 0.93 eV off (root mean square). Half of the valence offsets were within 0.38 eV, but 19 missed by over 1 eV, and the worst by 3.9 eV. Sorted afterwards, those with a face that is said to be made neutral by a partly filled plane, or with a warning of a field, did no better than predicting no change, and those with a gap of over 6 eV were about 1.2 eV off. The work and the dipole are unchecked. About a fifth of the library was added after this comparison: most of its magnets, ordered alloys and semimetals, every crystal of over 24 atoms, and those with Pr, Nd or a noble gas.", "properties": {"valence offset": {"bar": "missed, with a mean error in a change of 0.92 eV, against a bar of 0.35 and 1.76 for predicting no change", "least_change_taken_as_resolved": "0.95 eV"}, "conduction offset": {"bar": "missed, with a mean error in a change of 0.70 eV, against a bar of 0.35 and 1.42 for predicting no change", "least_change_taken_as_resolved": "0.95 eV"}}}, "known_limit": "Our DFT code often warns that a k-mesh, which is shifted off Γ, lacks the crystal's symmetry. For 107 bulk crystals with that warning, the HSE06 gaps were within 0.1 eV of VASP's. Its effect on the slabs is untested.", "warnings": ["BaSrTi₂O₆ is a small ordered cell, which stands for a crystal whose mixed atoms are usually disordered. Its gap and band edges may differ from a random one's by a few tenths of an eV.", "Nothing tests how far the two crystals would react in time, or whether this interface could be grown. Other faces, endings or oxygen contents can give very different values."], "substrate": {"formula": "BaSrTi2O6", "space_group": "I4mm", "lattice_lengths_A": [5.577, 5.577, 7.928], "face": "(110)", "cells_in_the_ending": 1, "outer_planes_before_relaxing": "Ti₂O₄, BaSrO₂ at 2.0 Å", "on_the_relaxed_bare_face": "each element's outermost atom lies at a depth of 0.0 Å for O, 0.1 Å for Ti, 1.8 Å for Sr and 1.9 Å for Ba", "hse06_gap_eV": 3.31, "r2scan_rvv10_gap_without_spin_orbit_coupling_eV": 2.23, "spin_orbit_coupling_included": true, "bare_ionisation_energy_eV": 7.32, "bare_electron_affinity_eV": 4.01}, "film": {"formula": "Cu2WS4", "space_group": "I-42m", "lattice_lengths_A": [5.397, 5.397, 10.104], "face": "(001)", "cells_in_the_ending": 1, "outer_planes_before_relaxing": "S₂, Cu₂W at 1.3 Å, S₂ at 2.6 Å", "on_the_relaxed_bare_face": "each element's outermost atom lies at a depth of 0.0 Å for S, 1.2 Å for W and 1.3 Å for Cu", "note": "The lattice lengths are the unstrained crystal's, and the bare levels the strained film's.", "hse06_gap_eV": 2.3, "r2scan_rvv10_gap_without_spin_orbit_coupling_eV": 1.61, "spin_orbit_coupling_included": true, "bare_ionisation_energy_eV": 6.27, "bare_electron_affinity_eV": 3.97}, "fit": "1 cell of Cu₂WS₄(001) on 1 of BaSrTi₂O₆(110), with [100] along [1-11], in 31.3 Å² and 78 atoms; the film is strained by +3.9% and +3.3% in the plane and −4.1% along its normal", "values": {"valence_offset_eV": 0.15, "conduction_offset_eV": -0.85, "work_of_separation_J_per_m2": 0.46, "shortest_distance_across_A": 2.81, "interface_dipole_eV": -0.9, "alignment": "straddling (type I), with the lower conduction edge in Cu₂WS₄ and the higher valence edge in Cu₂WS₄"}, "standard_errors": {}, "definitions": {"valence_offset_eV": "The film's valence edge less the substrate's.", "conduction_offset_eV": "The film's conduction edge less the substrate's.", "work_of_separation_J_per_m2": "The energy to part the interface into two relaxed slabs, with the film still strained.", "shortest_distance_across_A": "The shortest distance between an atom of the substrate and one of the film.", "interface_dipole_eV": "How far joining raises the film's levels against the substrate's, from where a common vacuum level puts them."}, "search": ["the learned potential PET-MAD, with D3's dispersion, relaxed 32 placings of 2 pairs of endings, and has a work of separation of 0.59 J/m² for this one", "BaSrTi₂O₆ ends, before relaxing and in one cell of its face, in Ti₂O₄, BaSrO₂ at 2.0 Å", "Cu₂WS₄ ends, before relaxing and in one cell of its face, in S₂, Cu₂W at 1.3 Å, S₂ at 2.6 Å", "BaSrTi₂O₆'s indices are on its ordered cell's axes, and its (110) is the (100) face of its parent perovskite"], "other_endings": ["in the same DFT with BaSrTi₂O₆ ending in BaSrO₂, Ti₂O₄ at 2.0 Å, which ranks 0.08 J/m² behind: valence offset −1.34 eV, conduction offset −2.34 eV, dipole +0.76 eV and work of separation 0.39 J/m², with a bare ionisation energy of 4.17 eV for BaSrTi₂O₆ and S–O nearest across (its joined cell's furthest atom, of Sr, moved 0.25 Å; less sure, for a field in a slab and next to no gap in the joined cell)"], "bonding": "shortest distance across 2.81 Å (S–Ti, the film's atom first); contacts within 1.17 times their covalent radii and 0.7 Å of both atoms' shortest: S–Ti 6.4 per nm² at 2.81–2.82 Å", "structure": {"cell_A": [[5.592, 0.0, 0.0], [-0.029, 5.591, 0.0], [0.0, 0.0, 51.2]], "symbols": "Ba Sr O O O Ti Ti O O O Ba Sr O O O Ti Ti O O O Ba Sr O O O Ti Ti O O O Ba Sr O O O Ti Ti O O O Ba Sr O O O Ti Ti O O O S S Cu Cu W S S S S Cu Cu W S S S S Cu Cu W S S S S Cu Cu W S S", "substrate_atoms": 50, "positions_from_the_learned_potential_A": [[2.77, 2.82, 6.86], [0.0, 0.01, 7.14], [2.72, 0.03, 6.87], [5.54, 2.87, 6.87], [1.34, 4.23, 8.81], [2.79, 0.01, 8.76], [-0.01, 2.8, 8.76], [4.12, 4.24, 8.79], [1.35, 1.45, 8.79], [4.15, 1.43, 8.78], [5.57, 0.02, 10.82], [2.78, 2.81, 10.82], [5.51, 2.84, 10.8], [2.75, 0.06, 10.79], [4.13, 1.45, 12.75], [-0.01, 2.79, 12.75], [2.77, 5.59, 12.75], [1.33, 1.46, 12.75], [4.11, 4.25, 12.75], [1.32, 4.25, 12.76], [2.76, 2.82, 14.72], [5.58, 0.01, 14.72], [2.74, 0.05, 14.72], [5.53, 2.85, 14.72], [1.32, 4.25, 16.69], [2.77, 5.59, 16.69], [-0.01, 2.79, 16.69], [4.11, 4.25, 16.69], [1.33, 1.46, 16.69], [4.13, 1.45, 16.7], [5.57, 0.02, 18.67], [2.77, 2.8, 18.67], [5.52, 2.84, 18.67], [2.75, 0.06, 18.67], [4.14, 1.48, 20.62], [5.56, 2.74, 20.64], [2.75, 5.53, 20.64], [1.33, 1.48, 20.62], [4.11, 4.27, 20.63], [1.35, 4.26, 20.62], [2.75, 2.79, 22.66], [5.53, 5.56, 22.74], [2.74, 0.05, 22.59], [5.54, 2.89, 22.59], [1.34, 4.31, 24.56], [2.73, 5.49, 24.49], [5.54, 2.69, 24.49], [4.11, 4.31, 24.54], [1.31, 1.49, 24.54], [4.19, 1.48, 24.51], [2.64, 3.08, 44.34], [0.04, 0.1, 44.34], [1.35, 1.59, 43.08], [4.12, 4.39, 43.08], [1.33, 4.38, 43.1], [2.66, 0.1, 41.85], [0.02, 3.07, 41.85], [5.45, 0.28, 39.43], [2.82, 2.9, 39.43], [4.12, 4.39, 38.19], [1.34, 1.59, 38.19], [4.14, 1.59, 38.19], [5.45, 2.9, 36.95], [2.83, 0.28, 36.95], [2.64, 3.07, 34.58], [0.04, 0.11, 34.58], [1.34, 1.59, 33.34], [4.12, 4.38, 33.34], [1.33, 4.39, 33.34], [2.67, 0.11, 32.11], [0.02, 3.07, 32.11], [5.44, 0.29, 29.72], [2.83, 2.89, 29.72], [4.12, 4.39, 28.47], [1.34, 1.58, 28.47], [4.14, 1.59, 28.48], [5.47, 2.93, 27.26], [2.8, 0.25, 27.26]], "relaxed_positions_A": [[2.77, 2.82, 6.86], [0.0, 0.01, 7.14], [2.72, 0.03, 6.87], [5.54, 2.87, 6.87], [1.34, 4.23, 8.81], [2.79, 0.01, 8.76], [-0.01, 2.8, 8.76], [4.12, 4.24, 8.79], [1.35, 1.45, 8.79], [4.15, 1.43, 8.78], [5.57, 0.02, 10.82], [2.78, 2.81, 10.82], [5.51, 2.84, 10.8], [2.75, 0.06, 10.79], [4.13, 1.45, 12.75], [-0.01, 2.79, 12.75], [2.77, 5.59, 12.75], [1.33, 1.46, 12.75], [4.11, 4.25, 12.75], [1.32, 4.25, 12.76], [2.76, 2.82, 14.72], [5.58, 0.01, 14.72], [2.74, 0.05, 14.72], [5.53, 2.85, 14.72], [1.32, 4.25, 16.69], [2.77, 5.59, 16.69], [-0.01, 2.79, 16.69], [4.11, 4.25, 16.69], [1.33, 1.46, 16.69], [4.13, 1.45, 16.7], [5.57, 0.02, 18.67], [2.77, 2.8, 18.67], [5.52, 2.84, 18.67], [2.75, 0.06, 18.67], [4.15, 1.48, 20.63], [5.56, 2.74, 20.62], [2.75, 5.54, 20.62], [1.34, 1.48, 20.62], [4.11, 4.27, 20.63], [1.34, 4.27, 20.62], [2.75, 2.8, 22.66], [5.53, 5.57, 22.74], [2.74, 0.05, 22.61], [5.55, 2.89, 22.6], [1.34, 4.32, 24.59], [2.74, 5.52, 24.48], [5.55, 2.71, 24.47], [4.12, 4.32, 24.57], [1.32, 1.5, 24.57], [4.18, 1.49, 24.53], [2.64, 3.08, 44.37], [0.04, 0.1, 44.37], [1.34, 1.59, 43.11], [4.12, 4.39, 43.11], [1.32, 4.39, 43.13], [2.65, 0.11, 41.87], [0.02, 3.07, 41.88], [5.45, 0.28, 39.46], [2.82, 2.9, 39.45], [4.12, 4.39, 38.21], [1.34, 1.59, 38.22], [4.13, 1.59, 38.22], [5.45, 2.91, 36.98], [2.82, 0.28, 36.98], [2.64, 3.08, 34.61], [0.03, 0.11, 34.61], [1.34, 1.59, 33.37], [4.12, 4.38, 33.37], [1.32, 4.39, 33.37], [2.66, 0.11, 32.14], [0.01, 3.07, 32.13], [5.44, 0.29, 29.75], [2.82, 2.89, 29.75], [4.11, 4.39, 28.49], [1.33, 1.6, 28.5], [4.13, 1.59, 28.49], [5.46, 2.93, 27.27], [2.8, 0.26, 27.28]], "largest_force_eV_per_A": 0.018}, "notes_on_the_results": {"warnings": ["In the slab of Cu₂WS₄, the elements' potentials have shifted from the bulk's by amounts that differ by 0.49 eV, and their mean places its edges."]}, "run_times": ["structure search with the learned potential PET-MAD and D3 (78 atoms): 223 s on 16 vCPUs (AMD EPYC).", "r²SCAN+rVV10 potentials and edges of a bulk crystal in our DFT code, 2 runs (7 to 10 atoms): 9 to 10 s each on 16 vCPUs (AMD EPYC).", "HSE06 band edges of a bulk crystal in our DFT code, 2 runs (7 to 10 atoms): 11 to 12 s each on 16 vCPUs (AMD EPYC).", "r²SCAN+rVV10 relaxation of a slab in our DFT code, 5 runs (28 to 78 atoms): 26 to 478 s each on 16 vCPUs (AMD EPYC, Intel Xeon).", "r²SCAN+rVV10 single point of a slab in our DFT code, 5 runs (28 to 78 atoms): 23 to 131 s each on 16 vCPUs (Intel Xeon)."]}